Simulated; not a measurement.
{"subject": "Diffusion of Ti along the coincidence interface of Ru(0001) with Ta-terminated WC-type TaN(0001)", "series": ["Solutes and the host's own atoms diffusing along the coincidence interface of Ru(0001) with Ta-terminated WC-type TaN(0001), in which the moving element changes", "Diffusion of Ti along interfaces of Ru (hcp), in which the liner or cap changes"], "method": "Plane-wave PAW r²SCAN, at a cutoff of 510 eV, with no spin–orbit coupling, zero-point energy, tunnelling or entropy. The periodic cell has 187 sites and one defect, 10.8 Å from its images. Its size is fixed, as are the atoms at its second interface, 13.0 Å away through the Ru and 10.9 Å on the other side. The perfect crystal's cell has 96 sites, and meshes that are about as dense. A learned potential proposed the defect's forms and the hops between them, some of several atoms at once, from 4.5 Å into the Ru, where heights are negative, to 1.0 Å beyond the interface. The guest wasn't tried on the sites of the TaN or inside that, where it may lie lower. An optimiser of ours then relaxed on r²SCAN's forces the forms that might be lowest, and the forms and saddles of the lowest routes, aiming at 0.03 eV/Å, on 4 k-points and with a Gaussian smearing of 0.25 eV. Those runs had no spin. It passed by those of the host's hops that the potential, corrected by the case's DFT results, put about 0.3 eV or more under their route's top. Hops in which atoms pass from site to site in a ring round the cell were left out. Each relaxed hop was traced from end to end, in steps that move no atom by more than about 1 Å, so a short one may have no points but its ends and its top. No frequencies were calculated. Each energy is a single point on 25 k-points, with a search for lower electronic states, extrapolated from a smearing of 0.15 eV. There the program solves a few k-points and interpolates to the rest, and the search's trials take a coarser mesh. The other methods are such single points on r²SCAN's deciding structures, on 25 k-points, scaled to their own volume of Ru: PBEsol (480 eV, lengths × 0.9954) and RPBE (480 eV, lengths × 1.0116). Lengths, charges and moments are r²SCAN's. A route is a chain of hops that carries Ti on without end, at least partly along the named direction, and its migration barrier is its highest point over that defect's lowest form. A guest and its vacancy or extra atom travel together, within about half the cell's width, so routes on which they part are left out. Each activation energy counts from the lowest state in its own cell, so where the interface binds the mover it can have a higher one than the crystal and still carry more. An activation energy adds the cost of forming that defect from the lowest state of Ti in the same cell, with the host's atoms taken from or given to the perfect crystal.", "known_errors": "In random cases without a gap, a second search, twice as hard and on another potential, changed the easiest direction's value by 0.03 eV on average (2% of the mean value), and by over 0.1 eV in 4 of 32, and the other direction's by 0.02 eV on average (1% of the mean value), and by over 0.1 eV in 3 of 32. In tests, mostly of metals' grain boundaries, a new search in a cell of about twice the area changed the easiest direction's value by 0.15 eV on average (8% of the mean value), and by over 0.1 eV in 7 of 12, and the other direction's by 0.13 eV on average (6% of the mean value), and by over 0.1 eV in 3 of 11. One ordered boundary or interface at 0 K isn't a real one, which is more disordered and has many routes.", "lab_check": "This sort missed its lab check, of activation energies along wires' interfaces. Differences between liners or caps were off by 0.39 eV, or 128% of their measured size. Real liners and caps are often amorphous, and ours are crystals.", "clean_interface": {"method": "r²SCAN", "surface_cells_of_wire_and_partner": [16, 13], "angle_between_their_shortest_lattice_vectors_deg": 13.9, "wire_strain_percent": 0, "partner_principal_strains_percent": [2.2, 2.2], "wire_thickness_A": 13.0, "partner_thickness_A": 10.9, "wire_atoms_in_a_full_layer": 16, "wire_atoms_added_at_the_interface": 0, "wires_outer_layers": [{"atoms": 16, "spacing_from_the_partners_first_layer_A": 2.29}], "pairs_across_the_interface": {"Ru-N": {"shortest_A": 3.73}, "Ru-Ta": {"shortest_A": 2.5, "within_3.79_A": {"pairs_per_nm2": 53.3, "mean_A": 3.03}}}, "work_of_separation_J_m2": 5.61, "work_of_parting_one_layer_within_the_wire_J_m2": 4.87, "found_by": "learned potentials' searches over translations and the number of the wire's atoms, with the lowest forms relaxed in r²SCAN. The orientation and termination were chosen, and the interface was kept sharp."}, "in_the_perfect_crystal": [{"defect": "Ti on a site", "searched": {"PET-MAD": {"starts": 5, "forms": 1}, "r²SCAN": {"forms": 1}}, "forms": [{"form": "A", "Ti": {"neighbours_A": {"Ru": [2.66, 2.66, 2.66, 2.66, 2.66, 2.66, 2.72, 2.73, 2.73, 2.73, 2.73, 2.73]}, "next_atom_beyond_those_A": 3.77, "Voronoi_volume_A3": 13.8, "from_the_nearest_Ru_site_A": 0.0, "Bader_charge_e": 1.46}, "over_the_lowest_form_eV": {"r²SCAN": 0.0}}], "lowest_form_over_the_lowest_state_of_Ti_here_eV": {"r²SCAN": 0.0, "PBEsol": 0.0, "RPBE": 0.0}}, {"defect": "Ti in place of Ru, with one Ru vacancy", "searched": {"PET-MAD": {"starts": 40, "forms": 15, "paths": 51}, "r²SCAN": {"forms": 9, "paths": 2, "further_tops_looked_at": 6}}, "forms": [{"form": "A", "Ti": {"neighbours_A": {"Ru": [2.61, 2.61, 2.65, 2.65, 2.72, 2.72, 2.72, 2.75, 2.75, 2.78, 2.78]}, "next_atom_beyond_those_A": 3.67, "Voronoi_volume_A3": 15.2, "from_the_nearest_Ru_site_A": 0.13, "Bader_charge_e": 1.45}, "emptiest_Ru_site_before_it_was_emptied": {"neighbours_A": {"Ru": [2.64, 2.64, 2.64, 2.64, 2.64, 2.64, 2.7, 2.7, 2.7, 2.7, 2.7, 2.7]}, "next_atom_beyond_those_A": 3.78, "Voronoi_volume_A3": 13.5}, "nearest_atom_to_that_site_now_A": 2.51, "Ti_to_that_A": 2.51, "over_the_lowest_form_eV": {"r²SCAN": 0.0}}, {"form": "B", "Ti": {"neighbours_A": {"Ru": [2.62, 2.62, 2.65, 2.67, 2.67, 2.7, 2.7, 2.71, 2.76, 2.8, 2.87]}, "next_atom_beyond_those_A": 3.66, "Voronoi_volume_A3": 15.2, "from_the_nearest_Ru_site_A": 0.13, "Bader_charge_e": 1.45}, "emptiest_Ru_site_before_it_was_emptied": {"neighbours_A": {"Ru": [2.64, 2.64, 2.64, 2.64, 2.64, 2.64, 2.7, 2.7, 2.7, 2.7, 2.7, 2.7]}, "next_atom_beyond_those_A": 3.78, "Voronoi_volume_A3": 13.5}, "nearest_atom_to_that_site_now_A": 2.58, "Ti_to_that_A": 2.58, "over_the_lowest_form_eV": {"r²SCAN": 0.07}}, {"form": "C", "Ti": {"neighbours_A": {"Ru": [2.66, 2.66, 2.66, 2.66, 2.67, 2.67, 2.72, 2.72, 2.72, 2.72, 2.72, 2.73]}, "next_atom_beyond_those_A": 3.77, "Voronoi_volume_A3": 13.8, "from_the_nearest_Ru_site_A": 0.0, "Bader_charge_e": 1.46}, "emptiest_Ru_site_before_it_was_emptied": {"neighbours_A": {"Ru": [2.64, 2.64, 2.64, 2.64, 2.64, 2.64, 2.7, 2.7, 2.7, 2.7, 2.7, 2.7]}, "next_atom_beyond_those_A": 3.78, "Voronoi_volume_A3": 13.5}, "nearest_atom_to_that_site_now_A": 2.6, "Ti_to_that_A": 6.58, "over_the_lowest_form_eV": {"r²SCAN": 0.07}}, {"form": "D", "Ti": {"neighbours_A": {"Ru": [2.66, 2.66, 2.66, 2.66, 2.66, 2.66, 2.71, 2.71, 2.72, 2.72, 2.74, 2.74]}, "next_atom_beyond_those_A": 3.77, "Voronoi_volume_A3": 13.8, "from_the_nearest_Ru_site_A": 0.01, "Bader_charge_e": 1.45}, "emptiest_Ru_site_before_it_was_emptied": {"neighbours_A": {"Ru": [2.64, 2.64, 2.64, 2.64, 2.64, 2.64, 2.7, 2.7, 2.7, 2.7, 2.7, 2.7]}, "next_atom_beyond_those_A": 3.78, "Voronoi_volume_A3": 13.5}, "nearest_atom_to_that_site_now_A": 2.61, "Ti_to_that_A": 4.69, "over_the_lowest_form_eV": {"r²SCAN": 0.08}}], "lowest_form_over_the_lowest_state_of_Ti_here_eV": {"r²SCAN": 2.77, "PBEsol": 2.97, "RPBE": 2.6}, "main_hops": [{"hop": 1, "between_forms": ["A", "A"], "atoms_that_move_A": [["Ti", 2.38]], "Ti_at_the_top": {"neighbours_A": {"Ru": [2.43, 2.44, 2.44, 2.44]}, "next_atom_beyond_those_A": 2.99, "Voronoi_volume_A3": 17.2, "Bader_charge_e": 1.43}, "top_over_its_two_ends_eV": {"r²SCAN": [0.69, 0.69]}, "top_over_the_lowest_form_eV": {"r²SCAN": 0.69}}, {"hop": 2, "between_forms": ["A", "B"], "atoms_that_move_A": [["Ru", 2.65]], "Ru_at_the_top": {"neighbours_A": {"Ti": [2.38], "Ru": [2.44, 2.48, 2.5]}, "next_atom_beyond_those_A": 2.92, "Voronoi_volume_A3": 17.2, "Bader_charge_e": -0.14}, "top_over_its_two_ends_eV": {"r²SCAN": [2.29, 2.22]}, "top_over_the_lowest_form_eV": {"r²SCAN": 2.29}}], "lowest_route_in_any_direction": {"hops_in_a_repeat": 6, "repeat_A": 4.26, "highest_hop": 2, "migration_barrier_eV": {"r²SCAN": 2.29, "PBEsol": 2.35, "RPBE": 2.13}}}, {"defect": "Ti as an interstitial, or on a site beside an interstitial Ru atom", "not_calculated": "The learned potential put this defect's forms, and any routes that it found, over 1 eV above another's."}], "at_the_interface": [{"defect": "Ti on a site", "searched": {"PET-MAD": {"starts": 28, "forms": 12}, "r²SCAN": {"forms": 6}}, "forms": [{"form": "A", "Ti": {"height_A": -3.19, "neighbours_A": {"Ru": [2.6, 2.66, 2.69, 2.7, 2.7, 2.71, 2.71, 2.72, 2.72, 2.72, 2.72, 2.73]}, "next_atom_beyond_those_A": 3.71, "Voronoi_volume_A3": 13.9, "from_the_nearest_Ru_site_A": 0.08, "Bader_charge_e": 1.46}, "over_the_lowest_form_eV": {"r²SCAN": 0.0}}, {"form": "B", "Ti": {"height_A": -3.2, "neighbours_A": {"Ru": [2.58, 2.68, 2.69, 2.69, 2.7, 2.71, 2.71, 2.72, 2.73, 2.74, 2.74, 2.76]}, "next_atom_beyond_those_A": 3.61, "Voronoi_volume_A3": 14.0, "from_the_nearest_Ru_site_A": 0.07, "Bader_charge_e": 1.46}, "over_the_lowest_form_eV": {"r²SCAN": 0.01}}, {"form": "C", "Ti": {"height_A": -3.27, "neighbours_A": {"Ru": [2.51, 2.63, 2.66, 2.68, 2.69, 2.7, 2.7, 2.71, 2.71, 2.77, 2.77, 2.78]}, "next_atom_beyond_those_A": 3.7, "Voronoi_volume_A3": 13.7, "from_the_nearest_Ru_site_A": 0.05, "Bader_charge_e": 1.45}, "over_the_lowest_form_eV": {"r²SCAN": 0.07}}], "lowest_form_over_the_lowest_state_of_Ti_here_eV": {"r²SCAN": 0.0, "PBEsol": 0.0, "RPBE": 0.0}}, {"defect": "Ti in place of Ru, with one Ru vacancy", "searched": {"PET-MAD": {"starts": 292, "forms": 270, "paths": 592}, "r²SCAN": {"forms": 26, "paths": 14, "further_tops_looked_at": 5}}, "forms": [{"form": "A", "Ti": {"height_A": -3.21, "neighbours_A": {"Ru": [2.58, 2.68, 2.69, 2.7, 2.71, 2.71, 2.72, 2.72, 2.73, 2.75, 2.75, 2.76]}, "next_atom_beyond_those_A": 3.55, "Voronoi_volume_A3": 14.0, "from_the_nearest_Ru_site_A": 0.11, "Bader_charge_e": 1.46}, "emptiest_Ru_site_before_it_was_emptied": {"height_A": -1.25, "neighbours_A": {"Ta": [2.5], "Ru": [2.56, 2.6, 2.63, 2.64, 2.64, 2.64, 2.71, 2.73, 2.79]}, "next_atom_beyond_those_A": 3.45, "Voronoi_volume_A3": 14.2}, "nearest_atom_to_that_site_now_A": 2.28, "Ti_to_that_A": 4.69, "over_the_lowest_form_eV": {"r²SCAN": 0.0}}, {"form": "B", "Ti": {"height_A": -3.22, "neighbours_A": {"Ru": [2.53, 2.61, 2.61, 2.62, 2.69, 2.7, 2.71, 2.71, 2.76, 2.77, 2.81]}, "next_atom_beyond_those_A": 3.46, "Voronoi_volume_A3": 14.6, "from_the_nearest_Ru_site_A": 0.11, "Bader_charge_e": 1.44}, "emptiest_Ru_site_before_it_was_emptied": {"height_A": -1.25, "neighbours_A": {"Ta": [2.5], "Ru": [2.56, 2.6, 2.63, 2.64, 2.64, 2.64, 2.71, 2.73, 2.79]}, "next_atom_beyond_those_A": 3.45, "Voronoi_volume_A3": 14.2}, "nearest_atom_to_that_site_now_A": 2.28, "Ti_to_that_A": 2.58, "over_the_lowest_form_eV": {"r²SCAN": 0.01}}, {"form": "C", "Ti": {"height_A": -3.24, "neighbours_A": {"Ru": [2.61, 2.64, 2.66, 2.67, 2.7, 2.7, 2.72, 2.73, 2.74, 2.74, 2.75, 2.82]}, "next_atom_beyond_those_A": 3.55, "Voronoi_volume_A3": 14.0, "from_the_nearest_Ru_site_A": 0.1, "Bader_charge_e": 1.46}, "emptiest_Ru_site_before_it_was_emptied": {"height_A": -1.25, "neighbours_A": {"Ta": [2.5], "Ru": [2.56, 2.6, 2.63, 2.64, 2.64, 2.64, 2.71, 2.73, 2.79]}, "next_atom_beyond_those_A": 3.45, "Voronoi_volume_A3": 14.2}, "nearest_atom_to_that_site_now_A": 2.28, "Ti_to_that_A": 4.53, "over_the_lowest_form_eV": {"r²SCAN": 0.02}}, {"form": "D", "Ti": {"height_A": -3.04, "neighbours_A": {"Ru": [2.57, 2.62, 2.65, 2.7, 2.71, 2.77, 2.77, 2.8, 2.82, 2.84, 2.85]}, "next_atom_beyond_those_A": 3.5, "Voronoi_volume_A3": 15.7, "from_the_nearest_Ru_site_A": 0.27, "Bader_charge_e": 1.47}, "emptiest_Ru_site_before_it_was_emptied": {"height_A": -1.16, "neighbours_A": {"Ta": [2.52, 3.14, 3.21], "Ru": [2.62, 2.62, 2.63, 2.63, 2.67, 2.69, 2.74, 2.76, 2.79]}, "next_atom_beyond_those_A": 3.67, "Voronoi_volume_A3": 14.3}, "nearest_atom_to_that_site_now_A": 2.08, "Ti_to_that_A": 2.36, "over_the_lowest_form_eV": {"r²SCAN": 0.53}}, {"form": "E", "Ti": {"height_A": -3.06, "neighbours_A": {"Ru": [2.6, 2.64, 2.66, 2.66, 2.67, 2.74, 2.78, 2.79, 2.82, 2.83, 2.85]}, "next_atom_beyond_those_A": 3.5, "Voronoi_volume_A3": 15.7, "from_the_nearest_Ru_site_A": 0.22, "Bader_charge_e": 1.46}, "emptiest_Ru_site_before_it_was_emptied": {"height_A": -1.11, "neighbours_A": {"Ru": [2.63, 2.63, 2.65, 2.65, 2.65, 2.67, 2.69, 2.74, 2.85], "Ta": [2.74, 2.75, 3.14]}, "next_atom_beyond_those_A": 3.76, "Voronoi_volume_A3": 14.3}, "nearest_atom_to_that_site_now_A": 2.44, "Ti_to_that_A": 2.44, "over_the_lowest_form_eV": {"r²SCAN": 1.2}}, {"form": "F", "Ti": {"height_A": -3.21, "neighbours_A": {"Ru": [2.64, 2.65, 2.66, 2.66, 2.68, 2.69, 2.73, 2.73, 2.79, 2.81, 2.96]}, "next_atom_beyond_those_A": 3.54, "Voronoi_volume_A3": 15.5, "from_the_nearest_Ru_site_A": 0.21, "Bader_charge_e": 1.45}, "emptiest_Ru_site_before_it_was_emptied": {"height_A": -3.27, "neighbours_A": {"Ru": [2.62, 2.63, 2.64, 2.65, 2.65, 2.65, 2.66, 2.69, 2.7, 2.7, 2.74, 2.74]}, "next_atom_beyond_those_A": 3.74, "Voronoi_volume_A3": 13.5}, "nearest_atom_to_that_site_now_A": 2.39, "Ti_to_that_A": 2.5, "over_the_lowest_form_eV": {"r²SCAN": 1.42}}, {"form": "G", "Ti": {"height_A": -3.23, "neighbours_A": {"Ru": [2.63, 2.65, 2.66, 2.67, 2.69, 2.69, 2.69, 2.73, 2.79, 2.81, 2.82]}, "next_atom_beyond_those_A": 3.69, "Voronoi_volume_A3": 15.3, "from_the_nearest_Ru_site_A": 0.09, "Bader_charge_e": 1.45}, "emptiest_Ru_site_before_it_was_emptied": {"height_A": -3.27, "neighbours_A": {"Ru": [2.62, 2.63, 2.64, 2.65, 2.65, 2.65, 2.66, 2.69, 2.7, 2.7, 2.74, 2.74]}, "next_atom_beyond_those_A": 3.74, "Voronoi_volume_A3": 13.5}, "nearest_atom_to_that_site_now_A": 2.38, "Ti_to_that_A": 2.62, "over_the_lowest_form_eV": {"r²SCAN": 1.52}}], "lowest_form_over_the_lowest_state_of_Ti_here_eV": {"r²SCAN": 1.35, "PBEsol": 1.51, "RPBE": 1.31}, "main_hops": [{"hop": 1, "between_forms": ["F", "G"], "atoms_that_move_A": [["Ti", 2.42]], "Ti_at_the_top": {"height_A": -3.15, "neighbours_A": {"Ru": [2.37, 2.51, 2.52, 2.52, 2.78, 2.91, 2.92, 3.0]}, "next_atom_beyond_those_A": 3.16, "Voronoi_volume_A3": 16.9, "Bader_charge_e": 1.44}, "top_over_its_two_ends_eV": {"r²SCAN": [0.68, 0.58]}, "top_over_the_lowest_form_eV": {"r²SCAN": 2.1}}, {"hop": 2, "between_forms": ["F", "one that isn't listed"], "atoms_that_move_A": [["Ru", 2.32]], "Ru_at_the_top": {"height_A": -2.21, "neighbours_A": {"Ru": [2.44, 2.49, 2.5, 2.54]}, "next_atom_beyond_those_A": 2.84, "Voronoi_volume_A3": 16.6, "Bader_charge_e": -0.07}, "top_over_the_lowest_form_eV": {"r²SCAN": 2.23}}, {"hop": 3, "between_forms": ["G", "one that isn't listed"], "atoms_that_move_A": [["Ru", 2.31]], "Ru_at_the_top": {"height_A": -2.19, "neighbours_A": {"Ru": [2.45, 2.51, 2.52, 2.57, 2.81, 2.91, 2.93, 2.99, 3.07]}, "next_atom_beyond_those_A": 3.29, "Voronoi_volume_A3": 16.8, "Bader_charge_e": -0.07}, "top_over_the_lowest_form_eV": {"r²SCAN": 2.29}}, {"hop": 4, "between_forms": ["one that isn't listed", "one that isn't listed"], "atoms_that_move_A": [["Ru", 2.33]], "Ru_at_the_top": {"height_A": -0.92, "neighbours_A": {"Ru": [2.55, 2.61, 2.65], "Ta": [2.57, 2.62]}, "next_atom_beyond_those_A": 2.93, "Voronoi_volume_A3": 17.9, "Bader_charge_e": -0.49}, "top_over_the_lowest_form_eV": {"r²SCAN": 2.31}}, {"hop": 5, "between_forms": ["D", "E"], "atoms_that_move_A": [["Ru", 2.97]], "Ru_at_the_top": {"height_A": -1.06, "neighbours_A": {"Ti": [2.41], "Ru": [2.47, 2.48], "Ta": [2.49]}, "next_atom_beyond_those_A": 2.91, "Voronoi_volume_A3": 16.9, "Bader_charge_e": -0.54}, "top_over_its_two_ends_eV": {"r²SCAN": [1.81, 1.13]}, "top_over_the_lowest_form_eV": {"r²SCAN": 2.33}}], "lowest_route_along_[2-1-10]": {"hops_in_a_repeat": 28, "repeat_A": {"[2-1-10]": 10.82, "[01-10]": 0.0}, "highest_hop": 5, "migration_barrier_eV": {"r²SCAN": 2.33, "PBEsol": 2.45, "RPBE": 2.17}}, "lowest_route_along_[01-10]": {"hops_in_a_repeat": 28, "repeat_A": {"[2-1-10]": 5.41, "[01-10]": 9.37}, "highest_hop": 5, "migration_barrier_eV": {"r²SCAN": 2.33, "PBEsol": 2.45, "RPBE": 2.17}}}, {"defect": "Ti as an interstitial, or on a site beside an interstitial Ru atom", "not_calculated": "The learned potential put this defect's forms, and any routes that it found, over 1 eV above another's."}], "result": {"in the perfect crystal": {"carried_in_r²SCAN_by": "Ti in place of Ru, with one Ru vacancy", "activation_energy_eV": {"r²SCAN": 5.06, "PBEsol": 5.33, "RPBE": 4.73}}, "along [2-1-10]": {"carried_in_r²SCAN_by": "Ti in place of Ru, with one Ru vacancy", "activation_energy_eV": {"r²SCAN": 3.69, "PBEsol": 3.96, "RPBE": 3.48}}, "along [01-10]": {"carried_in_r²SCAN_by": "Ti in place of Ru, with one Ru vacancy", "activation_energy_eV": {"r²SCAN": 3.69, "PBEsol": 3.96, "RPBE": 3.48}}, "segregation_energy_eV_negative_if_bound": {"r²SCAN": -0.21, "PBEsol": -0.21, "RPBE": -0.2}, "easiest_top_over_the_lowest_state_in_the_perfect_crystal_eV": {"r²SCAN": 3.48, "PBEsol": 3.75, "RPBE": 3.28}, "easiest_direction_less_the_perfect_crystal_eV": {"r²SCAN": -1.37, "PBEsol": -1.37, "RPBE": -1.25}, "agreement": "The methods agree on the sign. In r²SCAN, PBEsol and RPBE the activation energy is lower along the interface. They span 0.12 eV, or 9% of the largest.", "with_the_segregation_energy_counted": {"about": "That difference plus the segregation energy is the change in the activation energy of the flux of Ti, while it's dilute and in equilibrium with the perfect crystal. A strongly bound one soon fills its sites, and then gains less.", "easiest_direction_less_the_perfect_crystal_eV": {"r²SCAN": -1.58, "PBEsol": -1.58, "RPBE": -1.45}, "agreement": "The methods agree on the sign. In r²SCAN, PBEsol and RPBE that flux has a lower activation energy along the interface. They span 0.13 eV, or 8% of the largest."}, "log10_rates": {"about": "The common logarithm of (kT/h) exp(−E/kT), per second, with that activation energy as E. The prefactor is assumed, and entropies and correlation are left out, so it may be off by a few powers of ten.", "at_100_C": {"easiest direction": {"r²SCAN": -36.9, "PBEsol": -40.6, "RPBE": -34.1, "spread": 6.5}, "perfect crystal": {"r²SCAN": -55.4, "PBEsol": -59.1, "RPBE": -51.0, "spread": 8.1}}, "at_400_C": {"easiest direction": {"r²SCAN": -14.5, "PBEsol": -16.5, "RPBE": -12.9, "spread": 3.6}, "perfect crystal": {"r²SCAN": -24.7, "PBEsol": -26.8, "RPBE": -22.3, "spread": 4.5}}}}, "structures": {"of": "Ti in place of Ru, with one Ru vacancy, at the interface, relaxed in r²SCAN", "cell_A": [[10.8172, 0.0, 0.0], [-5.4086, 9.368, 0.0], [-5.4086, 3.1227, 23.8692]], "interface_at_z_A": 11.93, "symbols": "N N N N N N N N N N N N N Ta Ta Ta Ta Ta Ta Ta Ta Ta Ta Ta Ta Ta Ru Ru Ru Ru Ru Ru Ru Ru Ru Ru Ru Ru Ru Ru Ru Ru Ta Ta Ta Ta Ta Ta Ta Ta Ta Ta Ta Ta Ta N N N N N N N N N N N N N Ta Ta Ta Ta Ta Ta Ta Ta Ta Ta Ta Ta Ta N N N N N N N N N N N N N Ta Ta Ta Ta Ta Ta Ta Ta Ta Ta Ta Ta Ta Ru Ru Ru Ru Ru Ru Ru Ru Ru Ru Ru Ru Ru Ru Ru Ru Ru Ru Ru Ru Ru Ru Ru Ru Ru Ru Ru Ru Ru Ru Ru Ru Ru Ru Ru Ru Ru Ru Ru Ru Ru Ru Ru Ru Ru Ru Ru Ru Ru Ru Ru Ru Ru Ru Ru Ru Ru Ru Ru Ru Ru Ru Ru Ru Ru Ru Ru Ru Ru Ru Ru Ru Ru Ru Ru Ru Ru Ru Ti", "lowest_form_A": [[-4.16, 4.31, 20.25], [-6.24, 6.51, 20.22], [3.75, 3.62, 20.25], [2.49, 8.67, 20.22], [1.67, 5.8, 20.26], [0.85, 2.87, 20.22], [0.4, 10.81, 20.25], [-0.45, 7.92, 20.26], [-1.23, 5.02, 20.26], [-7.48, 11.51, 20.22], [-2.53, 10.08, 20.22], [-3.35, 7.19, 20.22], [-5.41, 9.37, 20.2], [-2.44, 3.79, 21.71], [-4.62, 5.99, 21.71], [5.4, 3.12, 21.71], [-6.66, 8.22, 21.67], [3.34, 5.36, 21.71], [-2.89, 11.74, 21.71], [-8.73, 10.37, 21.71], [1.23, 7.56, 21.71], [0.52, 4.52, 21.71], [-5.78, 11.02, 21.67], [-0.91, 9.58, 21.71], [-1.76, 6.65, 21.71], [-3.8, 8.86, 21.67], [-4.06, 8.63, 0.07], [-0.05, 1.54, 0.07], [-1.35, 3.87, 0.1], [-2.65, 6.15, 0.1], [-1.39, 8.6, 0.1], [2.66, 1.69, 0.11], [1.4, 4.0, 0.1], [-0.0, 6.24, 0.09], [1.24, 8.59, 0.1], [5.3, 1.58, 0.25], [4.12, 3.98, 0.25], [2.72, 6.27, 0.1], [4.09, 8.56, 0.07], [8.02, 1.46, 0.11], [6.79, 3.8, 0.25], [5.54, 6.21, 0.11], [-2.42, 3.76, 13.08], [-4.59, 5.96, 13.07], [5.43, 3.07, 13.1], [-6.65, 8.18, 13.08], [3.38, 5.29, 13.1], [2.55, 2.31, 13.08], [2.11, 10.32, 13.04], [1.25, 7.4, 12.9], [0.54, 4.44, 13.09], [-5.76, 10.99, 13.09], [-0.89, 9.5, 13.04], [-1.7, 6.59, 13.07], [-3.78, 8.82, 13.09], [-4.14, 4.27, 14.53], [4.6, 6.47, 14.56], [3.76, 3.56, 14.55], [2.49, 8.61, 14.49], [1.7, 5.73, 14.5], [0.87, 2.82, 14.58], [0.41, 10.75, 14.52], [-0.41, 7.85, 14.47], [-1.2, 4.97, 14.54], [-2.05, 2.1, 14.56], [-2.5, 10.03, 14.56], [-3.33, 7.15, 14.55], [-5.4, 9.33, 14.57], [-2.48, 3.8, 15.95], [-4.56, 5.97, 15.95], [5.42, 3.08, 15.95], [-6.65, 8.14, 15.95], [3.34, 5.26, 15.95], [2.51, 2.37, 15.96], [2.08, 10.29, 15.94], [1.25, 7.41, 15.9], [0.44, 4.53, 15.95], [-5.81, 11.01, 15.96], [-0.83, 9.56, 15.93], [-1.65, 6.68, 15.94], [-3.74, 8.85, 15.96], [-4.15, 4.29, 17.39], [-6.23, 6.46, 17.39], [3.75, 3.58, 17.39], [2.49, 8.62, 17.37], [1.67, 5.75, 17.38], [0.85, 2.86, 17.39], [0.42, 10.78, 17.38], [-0.41, 7.9, 17.37], [-1.24, 5.02, 17.39], [-7.49, 11.5, 17.39], [-2.49, 10.06, 17.39], [-3.32, 7.17, 17.39], [-5.4, 9.34, 17.38], [-2.49, 3.82, 18.83], [-4.57, 5.99, 18.82], [5.41, 3.11, 18.83], [-6.66, 8.16, 18.81], [3.33, 5.28, 18.83], [-2.91, 11.76, 18.83], [-8.74, 10.31, 18.82], [1.24, 7.44, 18.82], [0.43, 4.56, 18.83], [-5.82, 11.04, 18.81], [-0.84, 9.59, 18.82], [-1.66, 6.7, 18.83], [-3.74, 8.87, 18.81], [-5.42, 9.39, 2.25], [-1.39, 2.33, 2.26], [-2.71, 4.69, 2.28], [-4.05, 7.07, 2.27], [-2.74, 9.43, 2.26], [1.31, 2.38, 2.26], [-0.01, 4.7, 2.22], [-1.37, 7.05, 2.23], [-0.04, 9.39, 2.28], [4.01, 2.39, 2.32], [2.7, 4.72, 2.28], [1.34, 7.04, 2.23], [2.7, 9.36, 2.27], [6.74, 2.32, 2.33], [5.44, 4.72, 2.33], [4.09, 7.04, 2.25], [4.05, 8.62, 4.39], [8.1, 1.58, 4.41], [6.75, 3.94, 4.41], [5.4, 6.3, 4.39], [-4.08, 8.63, 4.39], [-0.03, 1.59, 4.38], [-1.37, 3.94, 4.37], [-2.72, 6.28, 4.38], [-1.38, 8.63, 4.39], [2.66, 1.61, 4.39], [1.32, 3.95, 4.39], [-0.02, 6.28, 4.35], [1.32, 8.61, 4.36], [5.37, 1.59, 4.4], [4.03, 3.96, 4.42], [2.69, 6.29, 4.38], [2.68, 9.41, 6.53], [6.73, 2.4, 6.54], [5.38, 4.75, 6.56], [4.03, 7.07, 6.55], [-5.44, 9.42, 6.55], [-1.38, 2.4, 6.54], [-2.73, 4.74, 6.55], [-4.07, 7.09, 6.56], [-2.73, 9.44, 6.55], [1.31, 2.41, 6.56], [-0.04, 4.74, 6.52], [-1.37, 7.09, 6.53], [-0.01, 9.44, 6.53], [4.02, 2.4, 6.55], [2.66, 4.75, 6.56], [1.33, 7.08, 6.52], [4.07, 8.62, 8.68], [6.72, 4.0, 8.66], [5.42, 6.32, 8.68], [-4.08, 8.68, 8.67], [-0.05, 1.61, 8.67], [-1.42, 3.97, 8.67], [-2.71, 6.35, 8.65], [-1.36, 8.72, 8.64], [2.64, 1.67, 8.67], [1.26, 3.98, 8.67], [0.01, 6.34, 8.62], [1.31, 8.59, 8.62], [5.35, 1.66, 8.67], [4.0, 3.99, 8.67], [2.64, 6.34, 8.69], [2.66, 9.16, 10.82], [6.68, 2.5, 10.89], [5.37, 4.73, 10.81], [4.04, 6.99, 10.82], [-5.42, 9.44, 10.84], [-1.5, 2.34, 10.85], [-2.82, 4.8, 10.79], [-3.94, 7.16, 10.84], [-2.72, 9.55, 10.82], [1.2, 2.47, 10.83], [-0.18, 4.88, 10.75], [-1.2, 7.26, 10.72], [0.14, 9.46, 10.75], [4.0, 2.5, 10.82], [2.56, 4.78, 10.81], [8.05, 1.6, 8.73]], "top_of_the_easiest_route_A": [[-4.16, 4.31, 20.25], [-6.24, 6.51, 20.22], [3.75, 3.62, 20.25], [2.49, 8.67, 20.22], [1.67, 5.8, 20.26], [0.85, 2.87, 20.22], [0.4, 10.81, 20.25], [-0.45, 7.92, 20.26], [-1.23, 5.02, 20.26], [-7.48, 11.51, 20.22], [-2.53, 10.08, 20.22], [-3.35, 7.19, 20.22], [-5.41, 9.37, 20.2], [-2.44, 3.79, 21.71], [-4.62, 5.99, 21.71], [5.4, 3.12, 21.71], [-6.66, 8.22, 21.67], [3.34, 5.36, 21.71], [-2.89, 11.74, 21.71], [-8.73, 10.37, 21.71], [1.23, 7.56, 21.71], [0.52, 4.52, 21.71], [-5.78, 11.02, 21.67], [-0.91, 9.58, 21.71], [-1.76, 6.65, 21.71], [-3.8, 8.86, 21.67], [-4.06, 8.63, 0.07], [-0.05, 1.54, 0.07], [-1.35, 3.87, 0.1], [-2.65, 6.15, 0.1], [-1.39, 8.6, 0.1], [2.66, 1.69, 0.11], [1.4, 4.0, 0.1], [-0.0, 6.24, 0.09], [1.24, 8.59, 0.1], [5.3, 1.58, 0.25], [4.12, 3.98, 0.25], [2.72, 6.27, 0.1], [4.09, 8.56, 0.07], [8.02, 1.46, 0.11], [6.79, 3.8, 0.25], [5.54, 6.21, 0.11], [-2.4, 3.87, 13.09], [-4.59, 5.99, 13.09], [5.42, 3.1, 13.07], [-6.66, 8.22, 13.1], [3.33, 5.37, 13.07], [2.52, 2.37, 13.03], [2.11, 10.39, 13.01], [1.22, 7.56, 13.07], [0.52, 4.57, 13.02], [-5.76, 11.03, 13.1], [-0.9, 9.59, 13.06], [-1.72, 6.67, 13.11], [-3.79, 8.86, 13.09], [-4.14, 4.33, 14.55], [4.58, 6.52, 14.55], [3.76, 3.63, 14.51], [2.5, 8.7, 14.54], [1.67, 5.81, 14.53], [0.87, 2.89, 14.54], [0.4, 10.82, 14.51], [-0.44, 7.92, 14.54], [-1.21, 5.04, 14.56], [-2.05, 2.18, 14.54], [-2.51, 10.09, 14.54], [-3.34, 7.2, 14.57], [-5.4, 9.38, 14.57], [-2.48, 3.85, 15.96], [-4.57, 6.01, 15.96], [5.42, 3.13, 15.94], [-6.66, 8.18, 15.96], [3.34, 5.3, 15.94], [2.51, 2.42, 15.94], [2.08, 10.34, 15.94], [1.25, 7.47, 15.95], [0.44, 4.58, 15.94], [-5.81, 11.06, 15.95], [-0.84, 9.62, 15.94], [-1.66, 6.73, 15.97], [-3.74, 8.89, 15.96], [-4.16, 4.32, 17.4], [-6.24, 6.49, 17.39], [3.75, 3.62, 17.38], [2.49, 8.66, 17.38], [1.67, 5.78, 17.39], [0.84, 2.9, 17.38], [0.41, 10.82, 17.38], [-0.42, 7.93, 17.4], [-1.24, 5.05, 17.4], [-7.49, 11.53, 17.39], [-2.49, 10.1, 17.38], [-3.33, 7.2, 17.4], [-5.41, 9.38, 17.39], [-2.49, 3.84, 18.83], [-4.58, 6.0, 18.83], [5.41, 3.12, 18.83], [-6.66, 8.17, 18.81], [3.33, 5.3, 18.82], [-2.91, 11.78, 18.82], [-8.74, 10.33, 18.82], [1.24, 7.46, 18.83], [0.42, 4.57, 18.83], [-5.82, 11.05, 18.81], [-0.84, 9.61, 18.82], [-1.66, 6.72, 18.84], [-3.75, 8.89, 18.81], [-5.42, 9.36, 2.24], [-1.39, 2.3, 2.25], [-2.7, 4.66, 2.28], [-4.04, 7.04, 2.27], [-2.73, 9.4, 2.26], [1.31, 2.34, 2.27], [-0.01, 4.67, 2.23], [-1.36, 7.02, 2.22], [-0.03, 9.35, 2.27], [4.01, 2.36, 2.32], [2.7, 4.7, 2.27], [1.35, 7.02, 2.23], [2.7, 9.32, 2.26], [6.75, 2.29, 2.33], [5.44, 4.69, 2.32], [4.09, 7.02, 2.25], [4.05, 8.56, 4.38], [8.11, 1.52, 4.37], [6.76, 3.88, 4.42], [5.42, 6.26, 4.38], [-4.06, 8.58, 4.38], [-0.02, 1.54, 4.39], [-1.36, 3.87, 4.38], [-2.71, 6.24, 4.37], [-1.38, 8.57, 4.37], [2.67, 1.56, 4.38], [1.33, 3.9, 4.37], [-0.02, 6.23, 4.37], [1.34, 8.55, 4.38], [5.38, 1.54, 4.39], [4.04, 3.9, 4.4], [2.7, 6.24, 4.38], [2.69, 9.33, 6.55], [6.75, 2.31, 6.5], [5.38, 4.69, 6.51], [4.05, 7.0, 6.54], [-5.42, 9.34, 6.54], [-1.4, 2.3, 6.54], [-2.71, 4.68, 6.52], [-4.05, 7.0, 6.57], [-2.72, 9.37, 6.54], [1.32, 2.33, 6.54], [-0.05, 4.66, 6.54], [-1.37, 7.02, 6.53], [-0.01, 9.34, 6.52], [4.04, 2.33, 6.53], [2.68, 4.65, 6.52], [1.33, 6.98, 6.53], [4.05, 8.54, 8.65], [8.05, 1.5, 8.68], [5.43, 6.28, 8.7], [-4.06, 8.58, 8.66], [-0.03, 1.51, 8.66], [-1.43, 3.81, 8.67], [-2.67, 6.24, 8.72], [-1.38, 8.64, 8.62], [2.66, 1.59, 8.64], [1.25, 3.89, 8.61], [-0.06, 6.2, 8.66], [1.35, 8.49, 8.65], [5.42, 1.54, 8.6], [4.02, 3.84, 8.67], [2.72, 6.18, 8.63], [2.68, 9.13, 10.84], [7.34, 3.55, 10.88], [5.18, 4.74, 10.85], [4.09, 6.97, 10.82], [-5.38, 9.3, 10.84], [-1.43, 2.15, 10.81], [-3.9, 7.06, 10.87], [-2.72, 9.56, 10.83], [1.14, 2.44, 10.83], [-0.88, 4.86, 10.96], [-1.15, 7.37, 10.8], [0.22, 9.49, 10.75], [4.33, 2.31, 10.85], [2.64, 4.48, 10.77], [1.35, 6.61, 10.78], [6.68, 3.92, 8.59]]}, "run_times": ["search for forms and paths on the learned potential PET-MAD, 16 runs (95 to 187 atoms): 2 to 3,744 s each on 8 vCPUs (AMD EPYC, Intel Xeon).", "search for forms and paths on the learned potential PET-MAD, 2 runs (186 to 188 atoms): 2,831 to 13,386 s each on 16 vCPUs (AMD EPYC, Intel Xeon).", "force constants on the learned potential PET-MAD, from which DFT's optimiser starts, 16 runs (186 to 187 atoms): 97 to 357 s each on 8 vCPUs (AMD EPYC, Intel Xeon).", "r²SCAN relaxations of forms, paths and saddles in the DFT code, 17 runs (186 to 187 atoms): 40 to 202 s each on one H100.", "r²SCAN single point, with a search for lower electronic states, in the DFT code, 15 runs (186 to 187 atoms): 96 to 120 s each on one H100.", "PBEsol stresses of the perfect crystal, for its lattice, in the DFT code (2 atoms): 13 s on 16 vCPUs (AMD EPYC).", "PBEsol single point, with a search for lower electronic states, in the DFT code, 6 runs (186 to 187 atoms): 48 to 52 s each on one H100.", "RPBE stresses of the perfect crystal, for its lattice, in the DFT code (2 atoms): 13 s on 16 vCPUs (AMD EPYC).", "RPBE single point, with a search for lower electronic states, in the DFT code, 6 runs (186 to 187 atoms): 48 to 59 s each on one H100.", "r²SCAN single point, with a search for lower electronic states, in the DFT code (187 atoms): 1,473 s on 16 vCPUs (AMD EPYC).", "PBEsol single point, with a search for lower electronic states, in the DFT code (187 atoms): 732 s on 16 vCPUs (AMD EPYC).", "RPBE single point, with a search for lower electronic states, in the DFT code (187 atoms): 867 s on 16 vCPUs (AMD EPYC).", "r²SCAN relaxations of forms, paths and saddles in the DFT code, 12 runs (95 to 96 atoms): 220 to 1,265 s each on 8 vCPUs (AMD EPYC, Intel Xeon).", "r²SCAN single point, with a search for lower electronic states, in the DFT code, 8 runs (95 to 96 atoms): 584 to 3,179 s each on 8 vCPUs (AMD EPYC, AMD EPYC 9755, Intel Xeon).", "PBEsol single point, with a search for lower electronic states, in the DFT code, 4 runs (95 to 96 atoms): 355 to 676 s each on 8 vCPUs (AMD EPYC, AMD EPYC 9755).", "RPBE single point, with a search for lower electronic states, in the DFT code, 4 runs (95 to 96 atoms): 338 to 767 s each on 8 vCPUs (AMD EPYC, AMD EPYC 9755)."]}